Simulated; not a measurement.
{"material": "Pm-3m TaIr₃(100) on Pm-3m SrTiO₃(100)", "family": "metals on semiconductors and insulators", "design": {"substrate": "SrTiO3", "film": "TaIr3", "fit": 1}, "method": "One abrupt interface between two stoichiometric slabs in vacuum, at 0 K, with the film strained to the substrate. Indices are on the axes of each space group's standard setting. Each crystal was relaxed beforehand in r²SCAN+rVV10 in VASP. The learned potential PET-MAD ranked its faces and endings, and with D3 chose the arrangement, and but for magnetic metals and some other magnets set the film's thinning and inner displacements and each slab's far face, which DFT holds as they are. r²SCAN+rVV10 in our DFT code (PAW, 480 eV, dipole correction) relaxed up to 6 Å on each side of the interface, and the same atoms of each slab alone, for up to three pairs of endings. The values are those of the pair with the highest work of separation less the cost of its two cuts, which is the potential's less what the bare slabs gain in DFT. Band edges are those of the unstrained bulk crystals in HSE06, plus any spin–orbit shift from r²SCAN in VASP, lined up by the atoms' potentials in each slab's middle, and followed to the interface along any field there.", "check_against_measurements": {"summary": "The barriers were compared with published measurements on 249 pairs, whatever face was measured and with a pair's two barriers related by its measured gap, and were 0.45 eV off for electrons and 0.53 for holes (root mean square), with the largest misses on wide gaps. Their differences between two substrates under one metal beat predicting none, though for electrons only narrowly without the gaps of over 5 eV, but those between two metals on one substrate didn't: they were 0.44 eV off against 0.38, though 70% of those measured at 0.2 eV or more had the right sign. The works were compared with those of 62 pairs, mostly from liquid drops on ceramics or glass and then raised by 28% (the median by which the solid metals' calculated surface energies exceed their liquids' measured surface tensions), and were 0.76 J/m² too high on average, most of all on nitrides, SiC and diamond, and their differences were worse than predicting none (1.04 against 0.54 J/m²). The dipole is unchecked. Where two metals' barriers were calculated to differ by 0.65 eV or more, the measured difference was typically a third of that, so a ranking of metals is the calculation's, and may not hold in real contacts. The 25 electron barriers that were calculated at 0.6 eV or less, with 1.5 eV or more for holes, were 0.5 eV too low on average. About a fifth of the library was added after this comparison: most of its magnets, ordered alloys and semimetals, every crystal of over 24 atoms, and those with Pr, Nd or a noble gas. Eleven electron barriers with those metals, seven of them Cr's, were then 0.77 eV off, or 0.43 without Cr on BN, which was 2.2 eV too low. Three more were stopped unfinished.", "properties": {"electron barrier": {"bar": "missed, with an error in a change of substrate of 0.63 eV, against a bar of 0.40 and 1.31 for predicting no change", "least_change_taken_as_resolved": "0.65 eV"}, "hole barrier": {"bar": "missed, with an error in a change of substrate of 0.80 eV, against a bar of 0.40 and 1.71 for predicting no change", "least_change_taken_as_resolved": "0.8 eV"}}, "failed": {"a barrier's change between two metals on one substrate": "an error of 0.44 eV, against a bar of 0.40 and 0.38 for predicting no change", "work of separation": "an error in a change of 1.04 J/m², against a bar of 0.45 and 0.54 for predicting no change"}}, "known_limit": "Against measurements of liquid metals on crystals with a gap, this method's works of separation did worse than predicting no change. They are those of ideal, clean faces, and can be many times the measured ones, above all on diamond, SiC and nitrides.", "warnings": ["Nothing tests how far the two crystals would react in time, or whether this interface could be grown. Other faces, endings or oxygen contents can give very different values."], "caution": "Some of these results are doubtful; see the notes after them.", "substrate": {"formula": "SrTiO3", "space_group": "Pm-3m", "lattice_lengths_A": [3.902, 3.902, 3.902], "face": "(100)", "cells_in_the_ending": 1, "outer_planes_before_relaxing": "TiO₂, SrO at 2.0 Å", "on_the_relaxed_bare_face": "each element's outermost atom lies at a depth of 0.0 Å for O, 0.1 Å for Ti and 1.8 Å for Sr", "hse06_gap_eV": 3.34, "r2scan_rvv10_gap_without_spin_orbit_coupling_eV": 2.27, "spin_orbit_coupling_included": true, "bare_ionisation_energy_eV": 7.15, "bare_electron_affinity_eV": 3.82}, "film": {"formula": "TaIr3", "space_group": "Pm-3m", "lattice_lengths_A": [3.886, 3.886, 3.886], "face": "(100)", "cells_in_the_ending": 1, "outer_planes_before_relaxing": "TaIr, Ir₂ at 1.9 Å", "on_the_relaxed_bare_face": "each element's outermost atom lies at a depth of 0.0 Å for Ir and 0.0 Å for Ta", "note": "The lattice lengths are the unstrained crystal's, and the bare levels the strained film's.", "bare_work_function_eV": 5.09}, "fit": "1 cell of TaIr₃(100) on 1 of SrTiO₃(100), with [001] along [010], in 15.2 Å² and 37 atoms; the film is strained by +0.4% and +0.4% in the plane and −0.1% along its normal", "values": {"electron_barrier_eV": 0.34, "hole_barrier_eV": 3.0, "work_of_separation_J_per_m2": 3.54, "shortest_distance_across_A": 2.07, "interface_dipole_eV": 0.93}, "standard_errors": {"electron_barrier_eV": 0.2, "hole_barrier_eV": 0.2, "interface_dipole_eV": 0.2}, "definitions": {"electron_barrier_eV": "The substrate's conduction edge less the Fermi level.", "hole_barrier_eV": "The Fermi level less the substrate's valence edge.", "work_of_separation_J_per_m2": "The energy to part the interface into two relaxed slabs, with the film still strained.", "shortest_distance_across_A": "The shortest distance between an atom of the substrate and one of the film.", "interface_dipole_eV": "How far joining raises the film's levels against the substrate's, from where a common vacuum level puts them.", "standard_errors": "Rough allowances for tied endings, a field in a slab, charge in r²SCAN's bands or a semimetal's gap on the k-mesh. They aren't statistical, and leave out the method's own error."}, "search": ["the learned potential PET-MAD, with D3's dispersion, relaxed 32 placings of 4 pairs of endings, and has a work of separation of 3.55 J/m² for this one", "SrTiO₃ ends, before relaxing and in one cell of its face, in TiO₂, SrO at 2.0 Å", "TaIr₃ ends, before relaxing and in one cell of its face, in TaIr, Ir₂ at 1.9 Å"], "other_endings": ["in the same DFT with TaIr₃ ending in Ir₂, TaIr at 1.9 Å, which ranks 0.62 J/m² behind: electron barrier 0.67 eV, hole barrier 2.66 eV, dipole +0.55 eV and work of separation 2.96 J/m², with a bare work function of 5.05 eV for TaIr₃ and Ir–O nearest across (its joined cell's furthest atom, of Ta, moved 0.09 Å)", "in the same DFT with SrTiO₃ ending in SrO, TiO₂ at 2.0 Å, which ranks 1.04 J/m² behind: electron barrier 0.16 eV, hole barrier 3.17 eV, dipole +3.66 eV and work of separation 2.51 J/m², with a bare ionisation energy of 4.60 eV for SrTiO₃ and Ta–O nearest across (its joined cell's furthest atom, of Ta, moved 0.27 Å; less sure, for charge in r²SCAN's own bands)"], "bonding": "shortest distance across 2.07 Å (Ta–O, the film's atom first); contacts within 1.17 times their covalent radii and 0.7 Å of both atoms' shortest: Ta–O 6.6 per nm² at 2.07 Å, Ir–O 6.6 per nm² at 2.10 Å", "structure": {"cell_A": [[3.902, 0.0, 0.0], [0.0, 3.902, 0.0], [0.0, 0.0, 43.2]], "symbols": "Sr O Ti O O Sr O Ti O O Sr O Ti O O Sr O Ti O O Sr O Ti O O Ir Ir Ta Ir Ir Ir Ta Ir Ir Ir Ta Ir", "substrate_atoms": 25, "positions_from_the_learned_potential_A": [[0.0, 0.0, 7.2], [1.95, 1.95, 7.0], [1.95, 1.95, 8.9], [3.9, 1.95, 8.94], [1.95, 3.9, 8.94], [0.0, 0.0, 10.95], [1.95, 1.95, 10.91], [1.95, 1.95, 12.84], [0.0, 1.95, 12.84], [1.95, 0.0, 12.84], [0.0, 0.0, 14.79], [1.95, 1.95, 14.79], [1.95, 1.95, 16.74], [0.0, 1.95, 16.74], [1.95, 0.0, 16.74], [0.0, 0.0, 18.69], [1.95, 1.95, 18.69], [1.94, 1.95, 20.61], [0.01, 1.95, 20.65], [1.96, 3.9, 20.66], [3.9, 0.0, 22.55], [1.96, 1.95, 22.59], [1.96, 1.95, 24.53], [0.01, 1.95, 24.48], [1.96, 0.0, 24.63], [0.01, 0.0, 36.2], [1.96, 1.96, 36.2], [1.96, 0.01, 34.43], [0.01, 1.95, 34.38], [0.01, 0.01, 32.42], [1.96, 1.96, 32.42], [1.96, 0.0, 30.55], [0.01, 1.95, 30.49], [0.01, 0.0, 28.52], [1.96, 1.95, 28.53], [1.96, 3.9, 26.68], [0.01, 1.96, 26.58]], "relaxed_positions_A": [[0.0, 0.0, 7.2], [1.95, 1.95, 7.0], [1.95, 1.95, 8.9], [3.9, 1.95, 8.94], [1.95, 3.9, 8.94], [0.0, 0.0, 10.95], [1.95, 1.95, 10.91], [1.95, 1.95, 12.84], [0.0, 1.95, 12.84], [1.95, 0.0, 12.84], [0.0, 0.0, 14.79], [1.95, 1.95, 14.79], [1.95, 1.95, 16.74], [0.0, 1.95, 16.74], [1.95, 0.0, 16.74], [0.0, 0.0, 18.69], [1.95, 1.95, 18.69], [1.95, 1.95, 20.64], [0.0, 1.95, 20.64], [1.95, 3.9, 20.66], [3.9, 0.0, 22.57], [1.95, 1.95, 22.59], [1.95, 1.95, 24.53], [0.0, 1.95, 24.46], [1.95, 0.0, 24.64], [0.01, -0.0, 36.2], [1.96, 1.95, 36.2], [1.96, 0.0, 34.43], [0.0, 1.95, 34.38], [0.0, 0.0, 32.41], [1.96, 1.95, 32.41], [1.96, 0.0, 30.54], [0.0, 1.95, 30.48], [0.0, 0.0, 28.53], [1.96, 1.95, 28.53], [1.96, 3.9, 26.71], [0.0, 1.95, 26.57]], "largest_force_eV_per_A": 0.028}, "notes_on_the_results": {"warnings": ["The Fermi level has reached r²SCAN's own conduction band, whose carriers hold it back, so the barriers are less sure. The edges are read just behind the relaxed atoms."]}, "run_times": ["structure search with the learned potential PET-MAD and D3 (37 atoms): 157 s on 16 vCPUs (AMD EPYC).", "r²SCAN+rVV10 potentials and edges of a bulk crystal in our DFT code (5 atoms): 4 s on 16 vCPUs (AMD EPYC).", "HSE06 band edges of a bulk crystal in our DFT code (5 atoms): 5 s on 16 vCPUs (Intel Xeon).", "r²SCAN+rVV10 relaxation of a slab in our DFT code, 7 runs (12 to 37 atoms): 21 to 104 s each on 16 vCPUs (AMD EPYC).", "r²SCAN+rVV10 single point of a slab in our DFT code, 7 runs (12 to 37 atoms): 14 to 110 s each on 16 vCPUs (AMD EPYC)."]}